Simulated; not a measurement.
{"material": "amorphous Ge₃₃Sb₅Te₆₂", "family": "chalcogenide glasses", "design": {"Ge": 33, "As": 0, "Sb": 5, "Si": 0, "Ga": 0, "chalcogens": {"Te": 100}}, "nominal_atomic_percent": {"Ge": 33, "Sb": 5, "Te": 62.0}, "method": "One small cell of this glass, which a learned potential quenched from the melt. r²SCAN-D3 in the DFT code relaxed the atoms without spin, in a cell whose volume the potential had set, and HSE06 was run on the result. A gap lies between a cell's highest filled and lowest empty levels at Γ. The gap without tail states leaves about four orbitals per hundred atoms out of each band. The formation energy is from the elements' crystals, with no correction. The quench is many orders of magnitude faster than any real melt's, and the glass has no hydrogen or pores, so a deposited film may be denser or lighter. This composition may crystallise or unmix when it is really melted. In tests r²SCAN-D3 lowered the potential's resting cells by 20 to 75 meV/atom, so the potential's structures are approximate.", "check_against_measurements": "None of these values has been checked against measurements.", "atoms_in_the_cell": {"Ge": 26, "Sb": 4, "Te": 49}, "shows_crystalline_order": false, "formation_energy_ev_per_atom": 0.031, "r2scan_gap_ev": 0.416, "r2scan_gap_without_tail_states_ev": 0.929, "hse06_gap_ev": 0.663, "hse06_gap_without_tail_states_ev": 1.231, "relaxation": {"converged": true, "steps": 21, "energy_change_ev": -2.341, "largest_force_left_ev_per_angstrom": 0.038}, "structure_from_the_learned_potential": {"cubic_cell_side_angstrom": 13.754, "positions_angstrom": {"Ge": [[7.303, 9.384, 8.365], [3.486, 10.156, 8.316], [12.291, 10.303, 12.258], [9.749, 6.644, 7.14], [6.082, 4.093, 6.209], [10.519, 11.109, 9.242], [6.237, 7.109, 9.068], [12.079, 8.431, 9.121], [9.728, 7.708, 10.759], [7.206, 12.622, 1.014], [3.122, 12.508, 9.42], [3.854, 13.27, 13.061], [10.375, 1.667, 9.971], [2.536, 6.072, 8.289], [5.826, 9.167, 1.852], [13.41, 9.829, 7.391], [10.621, 0.74, 6.311], [12.754, 4.568, 9.396], [12.571, 12.886, 6.184], [10.149, 0.561, 0.212], [11.296, 2.569, 1.446], [4.938, 1.71, 10.142], [3.868, 0.989, 6.341], [7.576, 7.326, 3.973], [7.273, 0.933, 4.452], [9.629, 4.046, 4.625]], "Sb": [[1.965, 8.522, 0.361], [12.262, 5.917, 13.369], [1.071, 2.146, 11.521], [3.558, 6.194, 2.986]], "Te": [[8.975, 3.897, 7.164], [7.536, 9.912, 3.698], [10.141, 6.665, 4.377], [2.965, 5.863, 0.229], [4.013, 8.274, 10.065], [1.786, 12.307, 11.661], [2.809, 12.522, 5.475], [0.159, 8.448, 11.055], [10.726, 4.862, 10.998], [1.279, 4.94, 10.657], [5.776, 6.831, 5.823], [2.559, 1.415, 8.602], [13.463, 7.716, 1.969], [12.517, 6.287, 7.416], [13.674, 3.223, 0.365], [7.16, 6.998, 11.671], [7.431, 3.016, 10.208], [9.232, 13.417, 8.468], [0.631, 0.381, 4.792], [6.692, 6.665, 1.586], [3.349, 9.152, 2.862], [12.316, 10.512, 5.082], [9.735, 11.887, 1.231], [3.603, 3.113, 4.772], [9.531, 9.715, 7.0], [5.608, 13.222, 3.066], [10.527, 8.439, 13.226], [4.855, 4.649, 8.726], [5.872, 10.713, 13.496], [6.407, 1.014, 6.965], [9.344, 13.15, 4.395], [11.816, 2.675, 4.1], [3.748, 2.299, 12.541], [13.698, 13.634, 0.787], [8.269, 10.338, 10.642], [13.356, 10.824, 0.997], [13.603, 12.214, 8.525], [11.516, 0.059, 11.779], [6.898, 4.364, 12.557], [5.618, 10.813, 6.976], [2.579, 13.523, 1.711], [5.579, 12.874, 10.458], [1.494, 4.183, 6.379], [12.628, 2.134, 8.496], [1.958, 8.818, 6.625], [7.473, 3.314, 3.308], [7.603, 1.051, 13.392], [0.847, 5.875, 3.912], [10.053, 4.856, 1.038]]}}, "structure_relaxed_by_dft": {"cubic_cell_side_angstrom": 13.754, "positions_angstrom": {"Ge": [[7.278, 9.235, 8.333], [3.324, 10.258, 8.502], [12.132, 10.434, 12.144], [9.896, 6.293, 7.319], [6.26, 3.991, 6.097], [10.455, 10.945, 9.19], [5.956, 7.308, 9.421], [11.996, 8.242, 9.162], [9.277, 7.938, 10.837], [7.41, 12.477, 0.957], [2.72, 12.699, 9.085], [4.089, 13.23, 13.024], [10.355, 1.797, 9.849], [2.338, 6.512, 8.684], [5.96, 9.156, 2.015], [13.293, 9.607, 7.38], [10.646, 0.697, 6.267], [12.825, 4.458, 9.473], [12.496, 12.707, 6.005], [10.226, 0.648, 0.196], [11.404, 2.77, 1.304], [4.694, 1.791, 10.349], [3.821, 1.238, 6.602], [7.792, 7.303, 4.03], [7.083, 0.863, 4.516], [9.651, 3.855, 4.588]], "Sb": [[1.989, 8.609, 0.244], [12.177, 6.135, 13.015], [0.675, 1.262, 12.144], [3.492, 6.246, 3.02]], "Te": [[9.209, 3.596, 7.123], [7.709, 9.896, 3.817], [10.269, 6.448, 4.488], [3.17, 5.974, 0.24], [3.831, 8.521, 10.471], [1.945, 12.231, 11.653], [2.913, 12.809, 5.53], [0.159, 8.639, 11.021], [10.604, 4.938, 10.721], [1.302, 4.805, 10.722], [6.195, 6.711, 5.952], [2.627, 2.302, 8.748], [13.444, 7.723, 1.579], [12.761, 6.159, 7.443], [0.026, 3.44, 0.486], [6.868, 7.015, 11.917], [7.116, 2.906, 10.043], [9.411, 13.34, 8.453], [0.581, 0.377, 4.818], [6.74, 6.658, 1.718], [3.368, 9.147, 2.857], [12.37, 10.276, 4.964], [9.994, 11.881, 1.068], [3.632, 3.145, 4.801], [9.49, 9.551, 6.904], [5.721, 12.877, 2.98], [10.392, 8.529, 13.221], [4.715, 5.115, 8.644], [6.019, 10.506, 13.566], [6.304, 0.633, 7.102], [9.272, 13.308, 4.294], [11.897, 2.69, 3.892], [3.69, 2.194, 12.729], [0.148, 13.702, 0.927], [8.0, 10.421, 10.617], [13.384, 10.809, 0.875], [13.359, 12.079, 8.431], [11.582, 0.26, 11.741], [7.209, 4.219, 12.392], [5.449, 10.434, 6.952], [2.881, 13.355, 1.717], [5.416, 13.082, 9.847], [1.645, 4.608, 6.291], [12.791, 2.021, 8.578], [1.983, 8.95, 6.673], [7.329, 3.421, 3.378], [7.654, 0.832, 13.195], [0.809, 5.965, 3.866], [10.138, 5.032, 0.925]]}}, "run_times": ["a learned potential's quench at 0.5 K/ps in LAMMPS, 4 melts to a run, 4 runs (400 atoms): 5,746 to 6,613 s each on 4 vCPUs (AMD EPYC).", "a learned potential's quench of 6 small cells in LAMMPS (79 atoms): 251 s on 4 vCPUs (AMD EPYC).", "r²SCAN-D3 relaxation, 6 runs (79 to 81 atoms): 171 to 996 s each on 16 vCPUs (AMD EPYC, Intel Xeon).", "r²SCAN-D3 single point, 6 runs (79 to 81 atoms): 9 to 22 s each on 16 vCPUs (AMD EPYC, Intel Xeon).", "HSE06 single point, 6 runs (79 to 81 atoms): 26 to 74 s each on 16 vCPUs (AMD EPYC, Intel Xeon)."]}